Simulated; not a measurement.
{"material": "P3₁21 Te(10-10) on Pnnm FeSe₂(101)", "family": "junctions of semiconductors and insulators", "design": {"substrate": "FeSe2", "film": "Te", "fit": 1}, "method": "One abrupt interface between two stoichiometric slabs in vacuum, at 0 K, with the film strained to the substrate. Indices are on the axes of each space group's standard setting. Each crystal was relaxed beforehand in r²SCAN+rVV10 in VASP. The learned potential PET-MAD ranked its faces and endings, and with D3 chose the arrangement, and but for magnetic metals and some other magnets set the film's thinning and inner displacements and each slab's far face, which DFT holds as they are. r²SCAN+rVV10 in our DFT code (PAW, 480 eV, dipole correction) relaxed up to 6 Å on each side of the interface, and the same atoms of each slab alone, for up to three pairs of endings. The values are those of the pair with the highest work of separation less the cost of its two cuts, which is the potential's less what the bare slabs gain in DFT. Band edges are those of the unstrained bulk crystals in HSE06, plus any spin–orbit shift, lined up by the atoms' potentials in each slab's middle, and followed to the interface along any field there. The spin–orbit shifts of Te are HSE06's own, on that build. They're how far the whole zone's edges move, against the mean potential, when the coupling is turned on. The spin–orbit shifts of FeSe₂ are from r²SCAN in VASP.", "check_against_measurements": {"summary": "The valence offsets were compared with published measurements on 103 pairs, whatever face was measured, and the conduction offsets on 40, many of them derived from measured gaps. They were 0.91 and 0.93 eV off (root mean square). Half of the valence offsets were within 0.38 eV, but 19 missed by over 1 eV, and the worst by 3.9 eV. Sorted afterwards, those with a face that is said to be made neutral by a partly filled plane, or with a warning of a field, did no better than predicting no change, and those with a gap of over 6 eV were about 1.2 eV off. The work and the dipole are unchecked. About a fifth of the library was added after this comparison: most of its magnets, ordered alloys and semimetals, every crystal of over 24 atoms, and those with Pr, Nd or a noble gas.", "properties": {"valence offset": {"bar": "missed, with a mean error in a change of 0.92 eV, against a bar of 0.35 and 1.76 for predicting no change", "least_change_taken_as_resolved": "0.95 eV"}, "conduction offset": {"bar": "missed, with a mean error in a change of 0.70 eV, against a bar of 0.35 and 1.42 for predicting no change", "least_change_taken_as_resolved": "0.95 eV"}}}, "warnings": ["Nothing tests how far the two crystals would react in time, or whether this interface could be grown. Other faces, endings or oxygen contents can give very different values."], "caution": "Some of these results are doubtful; see the notes after them.", "substrate": {"formula": "FeSe2", "space_group": "Pnnm", "lattice_lengths_A": [4.77, 5.745, 3.572], "face": "(101)", "cells_in_the_ending": 1, "outer_planes_before_relaxing": "Se₂, Fe₂ at 0.6 Å, Se₂ at 1.2 Å, Se₂ at 2.9 Å", "on_the_relaxed_bare_face": "each element's outermost atom lies at a depth of 0.0 Å for Se and 0.7 Å for Fe", "hse06_gap_eV": 1.55, "r2scan_rvv10_gap_without_spin_orbit_coupling_eV": 0.79, "spin_orbit_coupling_included": true, "bare_ionisation_energy_eV": 5.48, "bare_electron_affinity_eV": 3.92}, "film": {"formula": "Te", "space_group": "P3_121", "lattice_lengths_A": [4.467, 4.467, 5.95], "face": "(10-10)", "cells_in_the_ending": 1, "outer_planes_before_relaxing": "Te, Te at 1.0 Å, Te at 2.1 Å", "note": "The lattice lengths are the unstrained crystal's, and the bare levels the strained film's.", "hse06_gap_eV": 0.36, "r2scan_rvv10_gap_without_spin_orbit_coupling_eV": 0.34, "spin_orbit_coupling_included": true, "bare_ionisation_energy_eV": 4.64, "bare_electron_affinity_eV": 4.28}, "fit": "4 cells of Te(10-10) on 3 of FeSe₂(101), with [0001] along [10-1], in 102.7 Å² and 216 atoms; the film is strained by +0.1% and −3.5% in the plane and +2.0% along its normal", "values": {"valence_offset_eV": 0.61, "conduction_offset_eV": -0.58, "work_of_separation_J_per_m2": 0.45, "shortest_distance_across_A": 2.56, "interface_dipole_eV": -0.22, "alignment": "straddling (type I), with the lower conduction edge in Te and the higher valence edge in Te"}, "standard_errors": {}, "definitions": {"valence_offset_eV": "The film's valence edge less the substrate's.", "conduction_offset_eV": "The film's conduction edge less the substrate's.", "work_of_separation_J_per_m2": "The energy to part the interface into two relaxed slabs, with the film still strained.", "shortest_distance_across_A": "The shortest distance between an atom of the substrate and one of the film.", "interface_dipole_eV": "How far joining raises the film's levels against the substrate's, from where a common vacuum level puts them."}, "search": ["the learned potential PET-MAD, with D3's dispersion, relaxed 32 placings, and has a work of separation of 0.48 J/m² for this one", "FeSe₂ ends, before relaxing and in one cell of its face, in Se₂, Fe₂ at 0.6 Å, Se₂ at 1.2 Å, Se₂ at 2.9 Å", "Te ends, before relaxing and in one cell of its face, in Te, Te at 1.0 Å, Te at 2.1 Å", "Te is chiral, and the search may have laid it in either hand"], "other_endings": [], "bonding": "shortest distance across 2.56 Å (Te–Fe, the film's atom first); contacts within 1.17 times their covalent radii and 0.7 Å of both atoms' shortest: Te–Fe 3.9 per nm² at 2.56–2.64 Å, Te–Se 2.9 per nm² at 2.90–3.02 Å", "structure": {"cell_A": [[0.0, 5.959, 0.0], [-17.235, 0.0, 0.0], [0.0, 0.0, 60.48]], "symbols": "Se Se Fe Fe Se Se Se Se Fe Fe Se Se Se Se Fe Fe Se Se Se Se Fe Fe Se Se Se Se Fe Fe Se Se Se Se Fe Fe Se Se Se Se Fe Fe Se Se Se Se Fe Fe Se Se Se Se Fe Fe Se Se Se Se Fe Fe Se Se Se Se Fe Fe Se Se Se Se Fe Fe Se Se Se Se Fe Fe Se Se Se Se Fe Fe Se Se Se Se Fe Fe Se Se Se Se Fe Fe Se Se Se Se Fe Fe Se Se Se Se Fe Fe Se Se Se Se Fe Fe Se Se Se Se Fe Fe Se Se Se Se Fe Fe Se Se Se Se Fe Fe Se Se Se Se Fe Fe Se Se Se Se Fe Fe Se Se Te Te Te Te Te Te Te Te Te Te Te Te Te Te Te Te Te Te Te Te Te Te Te Te Te Te Te Te Te Te Te Te Te Te Te Te Te Te Te Te Te Te Te Te Te Te Te Te Te Te Te Te Te Te Te Te Te Te Te Te Te Te Te Te Te Te Te Te Te Te Te Te", "substrate_atoms": 144, "positions_from_the_learned_potential_A": [[-9.38, 2.13, 7.6], [-10.74, 5.12, 7.59], [-11.41, 2.99, 8.32], [-8.7, 0.01, 8.32], [-7.86, 3.77, 8.69], [-6.51, 0.79, 8.69], [-9.38, 0.09, 10.44], [-10.73, 3.07, 10.44], [-11.49, 0.93, 11.0], [-8.62, 3.91, 11.0], [-7.86, 1.74, 11.62], [-6.5, 4.72, 11.62], [-9.37, 3.93, 13.25], [-10.74, 0.95, 13.25], [-11.49, 4.74, 13.86], [-8.62, 1.76, 13.86], [-7.87, 5.56, 14.47], [-6.5, 2.58, 14.47], [-9.37, 1.79, 16.11], [-10.74, 4.77, 16.11], [-11.49, 2.6, 16.72], [-8.62, 5.58, 16.72], [-7.87, 3.42, 17.33], [-6.5, 0.44, 17.33], [-9.37, 5.61, 18.97], [-10.74, 2.63, 18.97], [-11.49, 0.46, 19.58], [-8.62, 3.44, 19.58], [-7.87, 1.28, 20.19], [-6.5, 4.26, 20.19], [-9.37, 3.47, 21.83], [-10.74, 0.49, 21.83], [-11.49, 4.28, 22.44], [-8.62, 1.3, 22.44], [-7.87, 5.1, 23.05], [-6.5, 2.12, 23.05], [-9.37, 1.33, 24.69], [-10.74, 4.31, 24.69], [-11.48, 2.13, 25.29], [-8.62, 5.12, 25.29], [-7.88, 2.96, 25.91], [-6.5, 5.95, 25.84], [-9.37, 5.2, 27.55], [-10.72, 2.17, 27.57], [-11.51, 5.96, 28.12], [-8.6, 3.03, 28.19], [-7.87, 0.86, 28.73], [-6.47, 3.86, 28.61], [-3.64, 2.13, 7.6], [-4.99, 5.12, 7.59], [-5.67, 2.99, 8.32], [-2.95, 0.01, 8.32], [-2.11, 3.77, 8.69], [-0.77, 0.79, 8.69], [-3.63, 0.09, 10.44], [-4.99, 3.07, 10.44], [-5.74, 0.93, 11.0], [-2.88, 3.91, 11.0], [-2.12, 1.74, 11.62], [-0.76, 4.72, 11.62], [-3.62, 3.93, 13.25], [-4.99, 0.95, 13.25], [-5.74, 4.74, 13.86], [-2.87, 1.76, 13.86], [-2.12, 5.56, 14.47], [-0.75, 2.58, 14.47], [-3.62, 1.79, 16.11], [-4.99, 4.77, 16.11], [-5.74, 2.6, 16.72], [-2.87, 5.58, 16.72], [-2.12, 3.42, 17.33], [-0.75, 0.44, 17.33], [-3.62, 5.61, 18.97], [-4.99, 2.63, 18.97], [-5.74, 0.46, 19.58], [-2.87, 3.44, 19.58], [-2.12, 1.28, 20.19], [-0.75, 4.26, 20.19], [-3.62, 3.47, 21.83], [-4.99, 0.49, 21.83], [-5.74, 4.28, 22.44], [-2.87, 1.3, 22.44], [-2.12, 5.1, 23.05], [-0.75, 2.12, 23.05], [-3.62, 1.32, 24.68], [-4.98, 4.3, 24.68], [-5.74, 2.14, 25.29], [-2.86, 5.12, 25.3], [-2.12, 2.96, 25.88], [-0.74, 5.94, 25.93], [-3.62, 5.22, 27.56], [-4.97, 2.21, 27.56], [-5.81, 0.04, 27.98], [-2.82, 3.01, 28.06], [-2.16, 0.87, 28.78], [-0.74, 3.78, 28.71], [-15.13, 2.13, 7.6], [-16.48, 5.12, 7.59], [-17.16, 2.99, 8.32], [-14.44, 0.01, 8.32], [-13.6, 3.77, 8.69], [-12.26, 0.79, 8.69], [-15.12, 0.09, 10.44], [-16.48, 3.07, 10.44], [-17.23, 0.93, 11.0], [-14.37, 3.91, 11.0], [-13.61, 1.74, 11.62], [-12.25, 4.72, 11.62], [-15.11, 3.93, 13.25], [-16.48, 0.95, 13.25], [0.0, 4.74, 13.86], [-14.36, 1.76, 13.86], [-13.61, 5.56, 14.47], [-12.24, 2.58, 14.47], [-15.11, 1.79, 16.11], [-16.48, 4.77, 16.11], [0.0, 2.6, 16.72], [-14.36, 5.58, 16.72], [-13.61, 3.42, 17.33], [-12.24, 0.44, 17.33], [-15.11, 5.61, 18.97], [-16.48, 2.63, 18.97], [0.0, 0.46, 19.58], [-14.36, 3.44, 19.58], [-13.61, 1.28, 20.19], [-12.24, 4.26, 20.19], [-15.11, 3.47, 21.83], [-16.48, 0.49, 21.83], [0.0, 4.28, 22.44], [-14.36, 1.3, 22.44], [-13.61, 5.1, 23.05], [-12.24, 2.12, 23.05], [-15.11, 1.33, 24.69], [-16.49, 4.31, 24.7], [-17.23, 2.13, 25.31], [-14.36, 5.12, 25.3], [-13.62, 2.95, 25.91], [-12.24, 5.94, 25.89], [-15.11, 5.18, 27.56], [-16.46, 2.18, 27.61], [-0.02, 5.96, 28.19], [-14.33, 3.0, 28.17], [-13.62, 0.82, 28.75], [-12.2, 3.78, 28.65], [-14.04, 0.37, 52.89], [-12.33, 2.39, 51.95], [-14.09, 4.39, 50.84], [-11.95, 0.57, 48.87], [-14.53, 2.6, 47.85], [-11.98, 4.59, 46.82], [-14.12, 0.61, 44.93], [-12.37, 2.6, 43.9], [-14.13, 4.59, 42.87], [-11.96, 0.61, 40.99], [-14.53, 2.6, 39.95], [-11.98, 4.59, 38.92], [-14.12, 0.61, 37.04], [-12.37, 2.6, 36.01], [-14.03, 4.64, 34.97], [-11.07, 2.17, 32.03], [-14.62, 3.66, 30.66], [-11.14, 5.71, 30.7], [-1.12, 0.37, 52.89], [-16.64, 2.39, 51.95], [-1.16, 4.39, 50.84], [-16.26, 0.57, 48.87], [-1.6, 2.6, 47.85], [-16.28, 4.59, 46.82], [-1.19, 0.61, 44.93], [-16.68, 2.6, 43.9], [-1.2, 4.59, 42.87], [-16.27, 0.61, 40.99], [-1.6, 2.6, 39.95], [-16.28, 4.59, 38.92], [-1.19, 0.61, 37.04], [-16.68, 2.6, 36.01], [-1.1, 4.63, 34.95], [-15.05, 1.43, 32.26], [-1.34, 2.38, 32.18], [-16.75, 5.68, 30.79], [-5.42, 0.37, 52.89], [-3.71, 2.39, 51.95], [-5.47, 4.39, 50.84], [-3.33, 0.57, 48.87], [-5.91, 2.6, 47.85], [-3.36, 4.59, 46.82], [-5.5, 0.61, 44.93], [-3.76, 2.6, 43.9], [-5.51, 4.59, 42.87], [-3.35, 0.61, 40.99], [-5.91, 2.6, 39.95], [-3.36, 4.59, 38.92], [-5.5, 0.61, 37.04], [-3.76, 2.6, 36.01], [-5.48, 4.64, 34.9], [-3.23, 0.67, 33.21], [-5.37, 2.8, 32.21], [-3.05, 4.25, 31.0], [-9.73, 0.37, 52.89], [-8.02, 2.39, 51.95], [-9.78, 4.39, 50.84], [-7.64, 0.57, 48.87], [-10.22, 2.6, 47.85], [-7.67, 4.59, 46.82], [-9.81, 0.61, 44.93], [-8.07, 2.6, 43.9], [-9.82, 4.59, 42.87], [-7.65, 0.61, 40.99], [-10.22, 2.6, 39.95], [-7.67, 4.59, 38.92], [-9.81, 0.61, 37.04], [-8.07, 2.6, 36.01], [-9.82, 4.6, 34.97], [-7.39, 0.9, 33.24], [-9.04, 3.57, 30.72], [-6.26, 5.39, 31.14]], "relaxed_positions_A": [[-9.38, 2.13, 7.6], [-10.74, 5.12, 7.59], [-11.41, 2.99, 8.32], [-8.7, 0.01, 8.32], [-7.86, 3.77, 8.69], [-6.51, 0.79, 8.69], [-9.38, 0.09, 10.44], [-10.73, 3.07, 10.44], [-11.49, 0.93, 11.0], [-8.62, 3.91, 11.0], [-7.86, 1.74, 11.62], [-6.5, 4.72, 11.62], [-9.37, 3.93, 13.25], [-10.74, 0.95, 13.25], [-11.49, 4.74, 13.86], [-8.62, 1.76, 13.86], [-7.87, 5.56, 14.47], [-6.5, 2.58, 14.47], [-9.37, 1.79, 16.11], [-10.74, 4.77, 16.11], [-11.49, 2.6, 16.72], [-8.62, 5.58, 16.72], [-7.87, 3.42, 17.33], [-6.5, 0.44, 17.33], [-9.37, 5.61, 18.97], [-10.74, 2.63, 18.97], [-11.49, 0.46, 19.58], [-8.62, 3.44, 19.58], [-7.87, 1.28, 20.19], [-6.5, 4.26, 20.19], [-9.37, 3.47, 21.83], [-10.74, 0.49, 21.83], [-11.49, 4.28, 22.44], [-8.62, 1.3, 22.44], [-7.87, 5.1, 23.05], [-6.5, 2.12, 23.05], [-9.37, 1.33, 24.69], [-10.74, 4.3, 24.69], [-11.49, 2.13, 25.29], [-8.62, 5.12, 25.29], [-7.87, 2.96, 25.92], [-6.51, 5.95, 25.86], [-9.38, 5.18, 27.54], [-10.72, 2.16, 27.56], [-11.51, 5.96, 28.1], [-8.61, 3.03, 28.19], [-7.85, 0.87, 28.72], [-6.46, 3.85, 28.64], [-3.64, 2.13, 7.6], [-4.99, 5.12, 7.59], [-5.67, 2.99, 8.32], [-2.95, 0.01, 8.32], [-2.11, 3.77, 8.69], [-0.77, 0.79, 8.69], [-3.63, 0.09, 10.44], [-4.99, 3.07, 10.44], [-5.74, 0.93, 11.0], [-2.88, 3.91, 11.0], [-2.12, 1.74, 11.62], [-0.76, 4.72, 11.62], [-3.62, 3.93, 13.25], [-4.99, 0.95, 13.25], [-5.74, 4.74, 13.86], [-2.87, 1.76, 13.86], [-2.12, 5.56, 14.47], [-0.75, 2.58, 14.47], [-3.62, 1.79, 16.11], [-4.99, 4.77, 16.11], [-5.74, 2.6, 16.72], [-2.87, 5.58, 16.72], [-2.12, 3.42, 17.33], [-0.75, 0.44, 17.33], [-3.62, 5.61, 18.97], [-4.99, 2.63, 18.97], [-5.74, 0.46, 19.58], [-2.87, 3.44, 19.58], [-2.12, 1.28, 20.19], [-0.75, 4.26, 20.19], [-3.62, 3.47, 21.83], [-4.99, 0.49, 21.83], [-5.74, 4.28, 22.44], [-2.87, 1.3, 22.44], [-2.12, 5.1, 23.05], [-0.75, 2.12, 23.05], [-3.63, 1.32, 24.68], [-4.99, 4.3, 24.68], [-5.75, 2.13, 25.28], [-2.87, 5.11, 25.29], [-2.11, 2.97, 25.87], [-0.76, 5.94, 25.92], [-3.64, 5.19, 27.58], [-4.97, 2.18, 27.54], [-5.81, 0.02, 27.99], [-2.83, 2.98, 27.99], [-2.16, 0.9, 28.73], [-0.8, 3.79, 28.71], [-15.13, 2.13, 7.6], [-16.48, 5.12, 7.59], [-17.16, 2.99, 8.32], [-14.44, 0.01, 8.32], [-13.6, 3.77, 8.69], [-12.26, 0.79, 8.69], [-15.12, 0.09, 10.44], [-16.48, 3.07, 10.44], [-17.23, 0.93, 11.0], [-14.37, 3.91, 11.0], [-13.61, 1.74, 11.62], [-12.25, 4.72, 11.62], [-15.11, 3.93, 13.25], [-16.48, 0.95, 13.25], [0.0, 4.74, 13.86], [-14.36, 1.76, 13.86], [-13.61, 5.56, 14.47], [-12.24, 2.58, 14.47], [-15.11, 1.79, 16.11], [-16.48, 4.77, 16.11], [0.0, 2.6, 16.72], [-14.36, 5.58, 16.72], [-13.61, 3.42, 17.33], [-12.24, 0.44, 17.33], [-15.11, 5.61, 18.97], [-16.48, 2.63, 18.97], [0.0, 0.46, 19.58], [-14.36, 3.44, 19.58], [-13.61, 1.28, 20.19], [-12.24, 4.26, 20.19], [-15.11, 3.47, 21.83], [-16.48, 0.49, 21.83], [0.0, 4.28, 22.44], [-14.36, 1.3, 22.44], [-13.61, 5.1, 23.05], [-12.24, 2.12, 23.05], [-15.12, 1.32, 24.69], [-16.49, 4.3, 24.7], [-17.24, 2.13, 25.31], [-14.37, 5.11, 25.29], [-13.62, 2.95, 25.91], [-12.25, 5.94, 25.89], [-15.12, 5.17, 27.54], [-16.49, 2.17, 27.61], [-0.04, 5.96, 28.16], [-14.36, 3.0, 28.16], [-13.64, 0.8, 28.76], [-12.21, 3.77, 28.64], [-13.86, 0.44, 52.95], [-12.15, 2.46, 52.01], [-13.91, 4.46, 50.9], [-11.77, 0.64, 48.94], [-14.35, 2.67, 47.91], [-11.79, 4.66, 46.88], [-13.94, 0.68, 45.0], [-12.19, 2.67, 43.96], [-13.95, 4.66, 42.93], [-11.78, 0.68, 41.05], [-14.35, 2.67, 40.02], [-11.79, 4.66, 38.99], [-13.94, 0.68, 37.11], [-12.19, 2.67, 36.07], [-13.87, 4.71, 35.05], [-11.0, 1.96, 32.14], [-14.64, 3.63, 30.63], [-11.22, 5.65, 30.64], [-0.93, 0.44, 52.95], [-16.46, 2.46, 52.01], [-0.98, 4.46, 50.9], [-16.08, 0.64, 48.94], [-1.42, 2.67, 47.91], [-16.1, 4.66, 46.88], [-1.01, 0.68, 45.0], [-16.5, 2.67, 43.96], [-1.02, 4.66, 42.93], [-16.09, 0.68, 41.05], [-1.42, 2.67, 40.02], [-16.1, 4.66, 38.99], [-1.01, 0.68, 37.11], [-16.5, 2.67, 36.07], [-0.94, 4.7, 35.02], [-15.26, 1.49, 32.28], [-1.36, 2.61, 32.31], [-16.78, 5.63, 30.74], [-5.24, 0.44, 52.95], [-3.53, 2.46, 52.01], [-5.29, 4.46, 50.9], [-3.15, 0.64, 48.94], [-5.73, 2.67, 47.91], [-3.18, 4.66, 46.88], [-5.32, 0.68, 45.0], [-3.58, 2.67, 43.96], [-5.33, 4.66, 42.93], [-3.16, 0.68, 41.05], [-5.73, 2.67, 40.02], [-3.18, 4.66, 38.99], [-5.32, 0.68, 37.11], [-3.58, 2.67, 36.07], [-5.36, 4.7, 34.99], [-3.14, 0.76, 33.39], [-5.49, 2.88, 32.32], [-3.14, 4.6, 31.34], [-9.55, 0.44, 52.95], [-7.84, 2.46, 52.01], [-9.6, 4.46, 50.9], [-7.46, 0.64, 48.94], [-10.04, 2.67, 47.91], [-7.49, 4.66, 46.88], [-9.63, 0.68, 45.0], [-7.88, 2.67, 43.96], [-9.64, 4.66, 42.93], [-7.47, 0.68, 41.05], [-10.04, 2.67, 40.02], [-7.49, 4.66, 38.99], [-9.63, 0.68, 37.11], [-7.88, 2.67, 36.07], [-9.64, 4.67, 35.06], [-7.34, 0.92, 33.33], [-9.11, 3.54, 30.73], [-6.48, 5.41, 31.09]], "largest_force_eV_per_A": 0.043}, "notes_on_the_results": {"warnings": ["The joined cell has rearranged, moving an atom of Te in Te by 1.9 Å, and another search could end elsewhere.", "The comparison with measurements had no search of the whole zone, and took every spin–orbit shift from r²SCAN, so it doesn't test how the edges of FeSe₂ and Te are found here."]}, "run_times": ["structure search with the learned potential PET-MAD and D3 (216 atoms): 257 s on 16 vCPUs (Intel Xeon).", "r²SCAN+rVV10 potentials and edges of a bulk crystal in our DFT code, 2 runs (3 to 6 atoms): 4 to 6 s each on 16 vCPUs (AMD EPYC).", "HSE06 band edges of a bulk crystal in our DFT code, 2 runs (3 to 6 atoms): 7 to 12 s each on 16 vCPUs (AMD EPYC).", "r²SCAN+rVV10 relaxation of a slab in our DFT code, 3 runs (72 to 216 atoms): 125 to 3,770 s each on 16 vCPUs (AMD EPYC, Intel Xeon).", "r²SCAN+rVV10 single point of a slab in our DFT code, 3 runs (72 to 216 atoms): 61 to 688 s each on 16 vCPUs (AMD EPYC, Intel Xeon).", "HSE06 band edges of FeSe₂, at listed points and over the zone, in our DFT code (6 atoms): 11 s on 16 vCPUs (AMD EPYC).", "HSE06 band edges of Te, at listed points and over the zone, in our DFT code (3 atoms): 18 s on 16 vCPUs (AMD EPYC).", "HSE06 band edges of Te over the zone, without and with spin–orbit coupling, each started from r²SCAN, in our DFT code (3 atoms): 130 s on 16 vCPUs (Intel Xeon)."]}